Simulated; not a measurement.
{"material": "P4₂/mnm Bi₂MgO₆(100) on Fm-3m CdO(100)", "family": "junctions of semiconductors and insulators", "design": {"substrate": "CdO", "film": "Bi2MgO6", "fit": 1}, "method": "One abrupt interface between two stoichiometric slabs in vacuum, at 0 K, with the film strained to the substrate. Indices are on the axes of each space group's standard setting. Each crystal was relaxed beforehand in r²SCAN+rVV10 in VASP. The learned potential PET-MAD ranked its faces and endings, and with D3 chose the arrangement, and but for magnetic metals and some other magnets set the film's thinning and inner displacements and each slab's far face, which DFT holds as they are. r²SCAN+rVV10 in our DFT code (PAW, 480 eV, dipole correction) relaxed up to 6 Å on each side of the interface, and the same atoms of each slab alone, for up to three pairs of endings. The values are those of the pair with the highest work of separation less the cost of its two cuts, which is the potential's less what the bare slabs gain in DFT. Band edges are those of the unstrained bulk crystals in HSE06, plus any spin–orbit shift from r²SCAN in VASP, lined up by the atoms' potentials in each slab's middle, and followed to the interface along any field there.", "check_against_measurements": {"summary": "The valence offsets were compared with published measurements on 103 pairs, whatever face was measured, and the conduction offsets on 40, many of them derived from measured gaps. They were 0.91 and 0.93 eV off (root mean square). Half of the valence offsets were within 0.38 eV, but 19 missed by over 1 eV, and the worst by 3.9 eV. Sorted afterwards, those with a face that is said to be made neutral by a partly filled plane, or with a warning of a field, did no better than predicting no change, and those with a gap of over 6 eV were about 1.2 eV off. The work and the dipole are unchecked. About a fifth of the library was added after this comparison: most of its magnets, ordered alloys and semimetals, every crystal of over 24 atoms, and those with Pr, Nd or a noble gas.", "properties": {"valence offset": {"bar": "missed, with a mean error in a change of 0.92 eV, against a bar of 0.35 and 1.76 for predicting no change", "least_change_taken_as_resolved": "0.95 eV"}, "conduction offset": {"bar": "missed, with a mean error in a change of 0.70 eV, against a bar of 0.35 and 1.42 for predicting no change", "least_change_taken_as_resolved": "0.95 eV"}}}, "known_limit": "Our DFT code often warns that a k-mesh, which is shifted off Γ, lacks the crystal's symmetry. For 107 bulk crystals with that warning, the HSE06 gaps were within 0.1 eV of VASP's. Its effect on the slabs is untested.", "warnings": ["Spin–orbit coupling may close or invert Bi₂MgO₆'s gap, which these edges don't allow for, so they may be out by a few tenths of an eV.", "Nothing tests how far the two crystals would react in time, or whether this interface could be grown. Other faces, endings or oxygen contents can give very different values."], "caution": "Some of these results are doubtful; see the notes after them.", "substrate": {"formula": "CdO", "space_group": "Fm-3m", "lattice_lengths_A": [4.706, 4.706, 4.706], "face": "(100)", "cells_in_the_ending": 1, "outer_planes_before_relaxing": "CdO, CdO at 2.4 Å", "on_the_relaxed_bare_face": "each element's outermost atom lies at a depth of 0.0 Å for O and 0.0 Å for Cd", "hse06_gap_eV": 0.88, "r2scan_rvv10_gap_without_spin_orbit_coupling_eV": 0.06, "spin_orbit_coupling_included": true, "bare_ionisation_energy_eV": 5.72, "bare_electron_affinity_eV": 4.84}, "film": {"formula": "Bi2MgO6", "space_group": "P4_2/mnm", "lattice_lengths_A": [4.826, 4.826, 9.764], "face": "(100)", "cells_in_the_ending": 1, "outer_planes_before_relaxing": "O₃, Bi₂Mg at 1.0 Å, O₃ at 1.9 Å, O₃ at 2.4 Å", "on_the_relaxed_bare_face": "each element's outermost atom lies at a depth of 0.0 Å for O, 1.1 Å for Bi and 1.1 Å for Mg", "note": "The lattice lengths are the unstrained crystal's, and the bare levels the strained film's.", "hse06_gap_eV": 1.07, "r2scan_rvv10_gap_without_spin_orbit_coupling_eV": 0.1, "spin_orbit_coupling_included": true, "bare_ionisation_energy_eV": 9.03, "bare_electron_affinity_eV": 7.96}, "fit": "1 cell of Bi₂MgO₆(100) on 4 of CdO(100), with [010] along [001], in 44.3 Å² and 170 atoms; the film is strained by −2.5% and −3.6% in the plane and +3.9% along its normal", "values": {"valence_offset_eV": -0.99, "conduction_offset_eV": -0.8, "work_of_separation_J_per_m2": 0.76, "shortest_distance_across_A": 2.36, "interface_dipole_eV": 2.33, "alignment": "staggered (type II), with the lower conduction edge in Bi₂MgO₆ and the higher valence edge in CdO"}, "standard_errors": {"valence_offset_eV": 0.2, "conduction_offset_eV": 0.2, "interface_dipole_eV": 0.2}, "definitions": {"valence_offset_eV": "The film's valence edge less the substrate's.", "conduction_offset_eV": "The film's conduction edge less the substrate's.", "work_of_separation_J_per_m2": "The energy to part the interface into two relaxed slabs, with the film still strained.", "shortest_distance_across_A": "The shortest distance between an atom of the substrate and one of the film.", "interface_dipole_eV": "How far joining raises the film's levels against the substrate's, from where a common vacuum level puts them.", "standard_errors": "Rough allowances for tied endings, a field in a slab, charge in r²SCAN's bands or a semimetal's gap on the k-mesh. They aren't statistical, and leave out the method's own error."}, "search": ["the learned potential PET-MAD, with D3's dispersion, relaxed 32 placings of 2 pairs of endings, and has a work of separation of 0.78 J/m² for this one", "CdO ends, before relaxing and in one cell of its face, in CdO, CdO at 2.4 Å", "Bi₂MgO₆ ends, before relaxing and in one cell of its face, in O₃, Bi₂Mg at 1.0 Å, O₃ at 1.9 Å, O₃ at 2.4 Å"], "other_endings": ["in the same DFT with Bi₂MgO₆ ending in O, O₂ at 0.5 Å, Bi₂Mg at 1.5 Å, O₃ at 2.4 Å (the cut goes through a plane of O₃, and leaves it partly filled, with O), which ranks 0.28 J/m² behind: valence offset −0.64 eV, conduction offset −0.44 eV, dipole +1.76 eV and work of separation 0.52 J/m², with a bare ionisation energy of 8.12 eV for Bi₂MgO₆ and O–Cd nearest across (its joined cell's furthest atom, of O, moved 0.48 Å; less sure, for a field in a slab, charge in r²SCAN's own bands and a rearranged bare slab)"], "bonding": "shortest distance across 2.36 Å (O–Cd, the film's atom first); contacts within 1.17 times their covalent radii and 0.7 Å of both atoms' shortest: O–Cd 4.5 per nm² at 2.36 Å", "structure": {"cell_A": [[3.327, 3.327, 0.0], [-6.655, 6.655, 0.0], [0.0, 0.0, 61.44]], "symbols": "Cd O Cd O Cd O Cd O Cd O Cd O Cd O Cd O Cd O Cd O Cd O Cd O Cd O Cd O Cd O Cd O Cd O Cd O Cd O Cd O Cd O Cd O Cd O Cd O Cd O Cd O Cd O Cd O Cd O Cd O Cd O Cd O Cd O Cd O Cd O Cd O Cd O Cd O Cd O Cd O O O O Bi Bi Mg O O O O O O Bi Bi Mg O O O O O O Bi Bi Mg O O O O O O Bi Bi Mg O O O O O O Bi Bi Mg O O O O O O Bi Bi Mg O O O O O O Bi Bi Mg O O O O O O Bi Bi Mg O O O O O O Bi Bi Mg O O O O O O Bi Bi Mg O O O", "substrate_atoms": 80, "positions_from_the_learned_potential_A": [[-1.66, 4.99, 6.64], [-0.0, 6.65, 6.63], [-0.0, 6.65, 8.96], [-1.67, 4.99, 8.98], [-1.66, 4.99, 11.31], [-3.33, 3.33, 11.31], [-3.33, 3.33, 13.66], [-1.66, 4.99, 13.66], [-1.66, 4.99, 16.01], [-3.33, 3.33, 16.01], [-3.33, 3.33, 18.36], [-1.66, 4.99, 18.36], [-1.66, 4.99, 20.72], [-3.33, 3.33, 20.72], [-3.33, 3.33, 23.07], [-1.66, 4.99, 23.07], [-1.67, 4.99, 25.43], [-0.0, 6.64, 25.38], [0.01, 6.63, 27.89], [-1.7, 4.96, 27.71], [-1.66, 8.32, 6.64], [-3.33, 6.65, 6.63], [-3.33, 6.65, 8.96], [-1.67, 8.32, 8.98], [-1.66, 8.32, 11.31], [-3.33, 6.65, 11.31], [-3.33, 6.65, 13.66], [-1.66, 8.32, 13.66], [-1.66, 8.32, 16.01], [-3.33, 6.65, 16.01], [-3.33, 6.65, 18.36], [-1.66, 8.32, 18.36], [-1.66, 8.32, 20.72], [-3.33, 6.65, 20.72], [-3.33, 6.65, 23.07], [-1.66, 8.32, 23.07], [-4.98, 5.0, 25.39], [-3.31, 6.67, 25.36], [-3.3, 6.69, 27.74], [-4.93, 5.05, 27.59], [-4.99, 8.32, 6.64], [-3.33, 9.98, 6.63], [3.32, 3.33, 8.96], [1.66, 1.66, 8.98], [1.66, 1.66, 11.31], [0.0, 0.0, 11.31], [0.0, 0.0, 13.66], [1.66, 1.66, 13.66], [1.66, 1.66, 16.01], [0.0, 0.0, 16.01], [0.0, 0.0, 18.36], [1.66, 1.66, 18.36], [1.66, 1.66, 20.72], [0.0, 0.0, 20.72], [0.0, 0.0, 23.07], [1.66, 1.66, 23.07], [-4.99, 8.31, 25.43], [3.32, 3.32, 25.38], [3.3, 3.33, 27.89], [-5.02, 8.28, 27.71], [1.66, 4.99, 6.64], [-0.0, 3.33, 6.63], [-0.0, 3.33, 8.96], [1.66, 4.99, 8.98], [1.66, 4.99, 11.31], [0.0, 3.33, 11.31], [0.0, 3.33, 13.66], [1.66, 4.99, 13.66], [1.66, 4.99, 16.01], [0.0, 3.33, 16.01], [0.0, 3.33, 18.36], [1.66, 4.99, 18.36], [1.66, 4.99, 20.72], [0.0, 3.33, 20.72], [0.0, 3.33, 23.07], [1.66, 4.99, 23.07], [-1.66, 1.67, 25.41], [0.0, 3.33, 25.38], [0.02, 3.34, 27.74], [-1.64, 1.68, 27.65], [-0.46, 2.86, 54.81], [-2.76, 4.99, 54.77], [-4.97, 7.22, 54.77], [0.14, 1.18, 53.72], [-2.14, 3.46, 53.72], [-4.35, 5.62, 53.72], [-2.94, 9.23, 52.88], [-0.74, 7.03, 52.88], [1.48, 4.8, 52.98], [-3.47, 6.5, 52.11], [-1.19, 4.27, 52.08], [0.95, 2.13, 52.07], [-1.6, 6.13, 51.21], [-3.84, 8.37, 51.21], [0.61, 3.93, 51.21], [2.4, 3.55, 50.33], [0.23, 5.72, 50.33], [-2.0, 7.97, 50.3], [-0.34, 2.98, 49.62], [-2.6, 5.2, 49.62], [-4.77, 7.38, 49.61], [0.07, 1.15, 48.71], [-2.17, 3.39, 48.71], [-4.38, 5.6, 48.71], [-2.8, 9.35, 47.76], [-0.64, 7.15, 47.78], [1.58, 4.91, 47.75], [-3.41, 6.57, 47.15], [-1.14, 4.36, 47.14], [1.03, 2.16, 47.13], [-1.59, 6.13, 46.2], [-3.84, 8.38, 46.2], [0.61, 3.93, 46.2], [2.37, 3.5, 45.25], [0.2, 5.7, 45.27], [-2.02, 7.95, 45.25], [-0.36, 2.96, 44.65], [-2.63, 5.17, 44.64], [-4.79, 7.36, 44.62], [0.07, 1.15, 43.69], [-2.17, 3.39, 43.69], [-4.38, 5.6, 43.69], [-2.8, 9.35, 42.74], [-0.64, 7.15, 42.76], [1.58, 4.91, 42.74], [-3.41, 6.57, 42.14], [-1.14, 4.36, 42.13], [1.03, 2.16, 42.11], [-1.59, 6.13, 41.18], [-3.84, 8.38, 41.18], [0.61, 3.93, 41.18], [2.37, 3.5, 40.24], [0.2, 5.7, 40.26], [-2.02, 7.95, 40.23], [-0.36, 2.96, 39.63], [-2.63, 5.17, 39.62], [-4.79, 7.36, 39.61], [0.07, 1.15, 38.68], [-2.17, 3.39, 38.67], [-4.38, 5.6, 38.68], [-2.8, 9.35, 37.73], [-0.64, 7.15, 37.74], [1.58, 4.91, 37.72], [-3.41, 6.57, 37.12], [-1.14, 4.36, 37.11], [1.03, 2.16, 37.1], [-1.59, 6.13, 36.17], [-3.84, 8.38, 36.17], [0.61, 3.93, 36.17], [2.39, 3.53, 35.22], [0.22, 5.71, 35.23], [-2.01, 7.96, 35.22], [-0.32, 3.0, 34.54], [-2.57, 5.23, 34.49], [-4.74, 7.4, 34.49], [0.07, 1.15, 33.67], [-2.17, 3.38, 33.67], [-4.4, 5.57, 33.68], [-2.84, 9.28, 32.73], [-0.69, 7.13, 32.73], [1.54, 4.85, 32.75], [-3.56, 6.41, 31.94], [-1.24, 4.19, 31.93], [0.87, 2.08, 31.93], [-1.58, 6.1, 31.19], [-3.87, 8.4, 31.2], [0.72, 4.04, 31.15], [2.33, 3.36, 30.07], [0.04, 5.64, 30.07], [-2.37, 7.6, 29.92]], "relaxed_positions_A": [[-1.66, 4.99, 6.64], [-0.0, 6.65, 6.63], [-0.0, 6.65, 8.96], [-1.67, 4.99, 8.98], [-1.66, 4.99, 11.31], [-3.33, 3.33, 11.31], [-3.33, 3.33, 13.66], [-1.66, 4.99, 13.66], [-1.66, 4.99, 16.01], [-3.33, 3.33, 16.01], [-3.33, 3.33, 18.36], [-1.66, 4.99, 18.36], [-1.66, 4.99, 20.72], [-3.33, 3.33, 20.72], [-3.33, 3.33, 23.07], [-1.66, 4.99, 23.07], [-1.67, 4.99, 25.43], [-0.0, 6.65, 25.4], [0.01, 6.63, 27.89], [-1.7, 4.96, 27.73], [-1.66, 8.32, 6.64], [-3.33, 6.65, 6.63], [-3.33, 6.65, 8.96], [-1.67, 8.32, 8.98], [-1.66, 8.32, 11.31], [-3.33, 6.65, 11.31], [-3.33, 6.65, 13.66], [-1.66, 8.32, 13.66], [-1.66, 8.32, 16.01], [-3.33, 6.65, 16.01], [-3.33, 6.65, 18.36], [-1.66, 8.32, 18.36], [-1.66, 8.32, 20.72], [-3.33, 6.65, 20.72], [-3.33, 6.65, 23.07], [-1.66, 8.32, 23.07], [-4.97, 5.01, 25.37], [-3.31, 6.68, 25.38], [-3.29, 6.69, 27.74], [-4.92, 5.06, 27.58], [-4.99, 8.32, 6.64], [-3.33, 9.98, 6.63], [3.32, 3.33, 8.96], [1.66, 1.66, 8.98], [1.66, 1.66, 11.31], [0.0, 0.0, 11.31], [0.0, 0.0, 13.66], [1.66, 1.66, 13.66], [1.66, 1.66, 16.01], [0.0, 0.0, 16.01], [0.0, 0.0, 18.36], [1.66, 1.66, 18.36], [1.66, 1.66, 20.72], [0.0, 0.0, 20.72], [0.0, 0.0, 23.07], [1.66, 1.66, 23.07], [-4.99, 8.31, 25.43], [3.32, 3.32, 25.4], [3.3, 3.34, 27.89], [-5.02, 8.28, 27.73], [1.66, 4.99, 6.64], [-0.0, 3.33, 6.63], [-0.0, 3.33, 8.96], [1.66, 4.99, 8.98], [1.66, 4.99, 11.31], [0.0, 3.33, 11.31], [0.0, 3.33, 13.66], [1.66, 4.99, 13.66], [1.66, 4.99, 16.01], [0.0, 3.33, 16.01], [0.0, 3.33, 18.36], [1.66, 4.99, 18.36], [1.66, 4.99, 20.72], [0.0, 3.33, 20.72], [0.0, 3.33, 23.07], [1.66, 4.99, 23.07], [-1.66, 1.67, 25.39], [0.01, 3.33, 25.39], [0.02, 3.34, 27.73], [-1.64, 1.69, 27.64], [-0.47, 2.85, 54.77], [-2.77, 4.98, 54.73], [-4.98, 7.21, 54.73], [0.13, 1.17, 53.68], [-2.15, 3.45, 53.68], [-4.36, 5.61, 53.68], [-2.95, 9.22, 52.84], [-0.75, 7.02, 52.84], [1.47, 4.79, 52.94], [-3.48, 6.49, 52.07], [-1.2, 4.26, 52.04], [0.94, 2.12, 52.03], [-1.61, 6.12, 51.17], [-3.85, 8.36, 51.17], [0.6, 3.92, 51.17], [2.39, 3.54, 50.29], [0.22, 5.71, 50.29], [-2.01, 7.96, 50.26], [-0.35, 2.97, 49.58], [-2.61, 5.19, 49.58], [-4.78, 7.37, 49.57], [0.06, 1.14, 48.67], [-2.18, 3.38, 48.67], [-4.39, 5.59, 48.67], [-2.81, 9.34, 47.72], [-0.65, 7.14, 47.73], [1.57, 4.89, 47.71], [-3.42, 6.56, 47.11], [-1.15, 4.35, 47.1], [1.02, 2.15, 47.09], [-1.6, 6.12, 46.16], [-3.85, 8.37, 46.16], [0.6, 3.92, 46.16], [2.36, 3.49, 45.21], [0.19, 5.69, 45.23], [-2.03, 7.93, 45.2], [-0.37, 2.95, 44.6], [-2.64, 5.16, 44.6], [-4.8, 7.35, 44.58], [0.06, 1.14, 43.65], [-2.18, 3.38, 43.65], [-4.39, 5.59, 43.65], [-2.81, 9.34, 42.7], [-0.65, 7.14, 42.72], [1.57, 4.89, 42.7], [-3.42, 6.56, 42.1], [-1.15, 4.35, 42.09], [1.02, 2.15, 42.07], [-1.6, 6.12, 41.14], [-3.85, 8.37, 41.14], [0.6, 3.92, 41.14], [2.36, 3.49, 40.19], [0.19, 5.69, 40.22], [-2.03, 7.93, 40.19], [-0.37, 2.95, 39.59], [-2.64, 5.16, 39.58], [-4.8, 7.35, 39.56], [0.06, 1.14, 38.64], [-2.18, 3.38, 38.63], [-4.39, 5.59, 38.64], [-2.81, 9.34, 37.69], [-0.65, 7.14, 37.7], [1.57, 4.89, 37.68], [-3.42, 6.56, 37.08], [-1.15, 4.35, 37.07], [1.02, 2.15, 37.06], [-1.6, 6.12, 36.12], [-3.85, 8.37, 36.13], [0.6, 3.92, 36.12], [2.39, 3.52, 35.2], [0.2, 5.71, 35.2], [-2.02, 7.95, 35.2], [-0.34, 2.98, 34.53], [-2.59, 5.21, 34.48], [-4.76, 7.38, 34.48], [0.06, 1.14, 33.63], [-2.18, 3.38, 33.62], [-4.41, 5.57, 33.63], [-2.86, 9.27, 32.7], [-0.7, 7.11, 32.7], [1.52, 4.83, 32.74], [-3.54, 6.43, 31.92], [-1.23, 4.18, 31.91], [0.87, 2.08, 31.91], [-1.58, 6.09, 31.14], [-3.88, 8.39, 31.14], [0.72, 4.04, 31.11], [2.33, 3.38, 30.04], [0.06, 5.64, 30.04], [-2.38, 7.6, 29.86]], "largest_force_eV_per_A": 0.027}, "notes_on_the_results": {"warnings": ["r²SCAN all but closes CdO's gap, so its edges are less sure.", "In r²SCAN's narrower gaps the two crystals' bands overlap, so charge that passes between them may make the offsets too small."]}, "run_times": ["structure search with the learned potential PET-MAD and D3 (170 atoms): 477 s on 16 vCPUs (AMD EPYC).", "r²SCAN+rVV10 potentials and edges of a bulk crystal in our DFT code, 2 runs (2 to 18 atoms): 6 s each on 16 vCPUs (AMD EPYC).", "HSE06 band edges of a bulk crystal in our DFT code, 2 runs (2 to 18 atoms): 5 to 12 s each on 16 vCPUs (AMD EPYC).", "r²SCAN+rVV10 relaxation of a slab in our DFT code, 5 runs (80 to 170 atoms): 95 to 948 s each on 16 vCPUs (Intel Xeon).", "r²SCAN+rVV10 single point of a slab in our DFT code, 5 runs (80 to 170 atoms): 54 to 466 s each on 16 vCPUs (Intel Xeon)."]}